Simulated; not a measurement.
{"series": "On metals with an adatom, a metal atom takes 2 Cl and then 2 NH₃", "what_changes": "the surface", "about": "These values are gathered from the members' own records, and the series may have further members that aren't given here. A pair of members is compared in the methods that have both. The methods disagree on it if two put it in opposite orders, each by more than any stated margin, and it's otherwise too close to tell if one is within that margin. Signs are counted likewise. A percentage is null where the mean size is within the margin. Agreement between methods doesn't show that they're right.", "quantities": [{"quantity": "the energy to take up the last ligand, in eV", "methods_and_checks": ["A model of a step in thermal atomic layer etching. Materials and reagents are varied systematically, so this pair needn't be a known or workable etch. Each value is the energy of its equation's right side less the left, so a large positive one is a very unfavourable step. What isn't in square brackets is a gas. Each gas is the one written molecule, though some would condense or form dimers, as those of Al and Ga do strongly. Plane-wave PAW DFT, with no zero-point terms. Learned potentials proposed the structures, r²SCAN+rVV10 converged them, and any other method is a single point on those. RPBE has no dispersion term, so can put a state that dispersion binds, as it does a large adsorbed molecule, far too high. This sort of step hasn't been checked against measurements on surfaces."], "members": [{"member": "Co(0001) with an adatom", "note": "[Co with 2 Cl and 1 NH₃] + NH₃ → [Co with 2 Cl and 2 NH₃]. By a learned potential, the surface with 2 Cl and 2 NH₃ on its Co atom is metastable by about 0.7 eV.", "r²SCAN+rVV10": -1.18, "rev-vdW-DF2": -0.93, "RPBE": -0.5}, {"member": "Cu(111) with an adatom", "note": "One of its states wasn't found as a sound minimum, though it may have one."}, {"member": "Fe(110) with an adatom", "note": "One of its states wasn't found as a sound minimum, though it may have one."}, {"member": "Ni(111) with an adatom", "note": "One of its states wasn't found as a sound minimum, though it may have one."}, {"member": "Pt(111) with an adatom", "note": "[Pt with 2 Cl and 1 NH₃] + NH₃ → [Pt with 2 Cl and 2 NH₃]. r²SCAN+rVV10 makes this slab magnetic, probably falsely. By a learned potential, the surface with 2 Cl and 2 NH₃ on its Pt atom is metastable by about 0.2 eV. Its own record lists a doubt.", "r²SCAN+rVV10": -0.81, "rev-vdW-DF2": -0.77, "RPBE": -0.19}], "agreement": {"margin": 0.03, "rev-vdW-DF2 against r²SCAN+rVV10": {"on_each_member's_sign": {"agree": 2, "disagree": 0}, "on_each_pair's_order": {"agree": 1, "disagree": 0}, "mean_difference": 0.145, "mean_absolute_difference_as_percent_of_the_mean_size": 14.6, "mean_absolute_difference_in_changes_between_members_as_percent_of_their_mean_size": 56.8}, "RPBE against r²SCAN+rVV10": {"on_each_member's_sign": {"agree": 2, "disagree": 0}, "on_each_pair's_order": {"agree": 1, "disagree": 0}, "mean_difference": 0.65, "mean_absolute_difference_as_percent_of_the_mean_size": 65.3, "mean_absolute_difference_in_changes_between_members_as_percent_of_their_mean_size": 16.2}}}, {"quantity": "the energy for the atom to leave with its ligands, in eV", "methods_and_checks": ["A model of a step in thermal atomic layer etching. Materials and reagents are varied systematically, so this pair needn't be a known or workable etch. Each value is the energy of its equation's right side less the left, so a large positive one is a very unfavourable step. What isn't in square brackets is a gas. Each gas is the one written molecule, though some would condense or form dimers, as those of Al and Ga do strongly. Plane-wave PAW DFT, with no zero-point terms. Learned potentials proposed the structures, r²SCAN+rVV10 converged them, and any other method is a single point on those. RPBE has no dispersion term, so can put a state that dispersion binds, as it does a large adsorbed molecule, far too high. This sort of step hasn't been checked against measurements on surfaces."], "members": [{"member": "Co(0001) with an adatom", "note": "[Co with 2 Cl and 2 NH₃] → [flat surface] + CoCl₂(NH₃)₂. In r²SCAN+rVV10 another spin of CoCl₂(NH₃)₂ lies within 0.3 eV, which the other methods didn't calculate and may prefer. By a learned potential, the surface with 2 Cl and 2 NH₃ on its Co atom is metastable by about 0.7 eV.", "r²SCAN+rVV10": 3.45, "rev-vdW-DF2": 3.03, "RPBE": 1.22}, {"member": "Cu(111) with an adatom", "note": "One of its states wasn't found as a sound minimum, though it may have one."}, {"member": "Fe(110) with an adatom", "note": "One of its states wasn't found as a sound minimum, though it may have one."}, {"member": "Ni(111) with an adatom", "note": "One of its states wasn't found as a sound minimum, though it may have one."}, {"member": "Pt(111) with an adatom", "note": "[Pt with 2 Cl and 2 NH₃] → [flat surface] + PtCl₂(NH₃)₂. r²SCAN+rVV10 makes this slab magnetic, probably falsely. By a learned potential, the surface with 2 Cl and 2 NH₃ on its Pt atom is metastable by about 0.2 eV. Its own record lists a doubt.", "r²SCAN+rVV10": 2.55, "rev-vdW-DF2": 2.32, "RPBE": 0.44}], "agreement": {"margin": 0.03, "all methods but RPBE": {"on_each_member's_sign": {"agree": 2, "disagree": 0}, "on_each_pair's_order": {"agree": 1, "disagree": 0}}, "all methods": {"on_each_member's_sign": {"agree": 2, "disagree": 0}, "on_each_pair's_order": {"agree": 1, "disagree": 0}}, "rev-vdW-DF2 against r²SCAN+rVV10": {"on_each_member's_sign": {"agree": 2, "disagree": 0}, "on_each_pair's_order": {"agree": 1, "disagree": 0}, "mean_difference": -0.325, "mean_absolute_difference_as_percent_of_the_mean_size": 10.8, "mean_absolute_difference_in_changes_between_members_as_percent_of_their_mean_size": 21.1}, "RPBE against r²SCAN+rVV10": {"on_each_member's_sign": {"agree": 2, "disagree": 0}, "on_each_pair's_order": {"agree": 1, "disagree": 0}, "mean_difference": -2.17, "mean_absolute_difference_as_percent_of_the_mean_size": 72.3, "mean_absolute_difference_in_changes_between_members_as_percent_of_their_mean_size": 13.3}}}, {"quantity": "the energy of the whole removal from this site, in eV", "methods_and_checks": ["A model of a step in thermal atomic layer etching. Materials and reagents are varied systematically, so this pair needn't be a known or workable etch. Each value is the energy of its equation's right side less the left, so a large positive one is a very unfavourable step. What isn't in square brackets is a gas. Each gas is the one written molecule, though some would condense or form dimers, as those of Al and Ga do strongly. Plane-wave PAW DFT, with no zero-point terms. Learned potentials proposed the structures, r²SCAN+rVV10 converged them, and any other method is a single point on those. RPBE has no dispersion term, so can put a state that dispersion binds, as it does a large adsorbed molecule, far too high. This sort of step hasn't been checked against measurements on surfaces."], "members": [{"member": "Co(0001) with an adatom", "note": "[surface] + 2 HCl + 2 NH₃ → [flat surface] + CoCl₂(NH₃)₂ + H₂. In r²SCAN+rVV10 another spin of CoCl₂(NH₃)₂ lies within 0.3 eV, which the other methods didn't calculate and may prefer.", "r²SCAN+rVV10": -2.29, "rev-vdW-DF2": -1.62, "RPBE": -1.54}, {"member": "Cu(111) with an adatom", "note": "[surface] + 2 HCl + 2 NH₃ → [flat surface] + CuCl₂(NH₃)₂ + H₂.", "r²SCAN+rVV10": -1.86, "rev-vdW-DF2": -1.45, "RPBE": -1.22}, {"member": "Fe(110) with an adatom", "note": "[surface] + 2 HCl + 2 NH₃ → [flat surface] + FeCl₂(NH₃)₂ + H₂.", "r²SCAN+rVV10": -2.18, "rev-vdW-DF2": -1.75, "RPBE": -1.69}, {"member": "Ni(111) with an adatom", "note": "[surface] + 2 HCl + 2 NH₃ → [flat surface] + NiCl₂(NH₃)₂ + H₂. In r²SCAN+rVV10 another spin of NiCl₂(NH₃)₂ lies within 0.3 eV, which the other methods didn't calculate and may prefer.", "r²SCAN+rVV10": -2.7, "rev-vdW-DF2": -2.32, "RPBE": -1.91}, {"member": "Pt(111) with an adatom", "note": "[surface] + 2 HCl + 2 NH₃ → [flat surface] + PtCl₂(NH₃)₂ + H₂. r²SCAN+rVV10 makes this slab magnetic, probably falsely. Its own record lists a doubt.", "r²SCAN+rVV10": -1.84, "rev-vdW-DF2": -1.76, "RPBE": -1.61}], "agreement": {"margin": 0.03, "rev-vdW-DF2 against r²SCAN+rVV10": {"on_each_member's_sign": {"agree": 5, "disagree": 0}, "on_each_pair's_order": {"agree": 6, "disagree": 2, "too_close_to_tell": 2}, "mean_difference": 0.394, "mean_absolute_difference_as_percent_of_the_mean_size": 18.1, "mean_absolute_difference_in_changes_between_members_as_percent_of_their_mean_size": 57.2}, "RPBE against r²SCAN+rVV10": {"on_each_member's_sign": {"agree": 5, "disagree": 0}, "on_each_pair's_order": {"agree": 7, "disagree": 2, "too_close_to_tell": 1}, "mean_difference": 0.58, "mean_absolute_difference_as_percent_of_the_mean_size": 26.7, "mean_absolute_difference_in_changes_between_members_as_percent_of_their_mean_size": 64.2}}}, {"quantity": "the energy of the whole removal from the bulk crystal, in eV", "methods_and_checks": ["A model of a step in thermal atomic layer etching. Materials and reagents are varied systematically, so this pair needn't be a known or workable etch. Each value is the energy of its equation's right side less the left, so a large positive one is a very unfavourable step. What isn't in square brackets is a gas. Each gas is the one written molecule, though some would condense or form dimers, as those of Al and Ga do strongly. Plane-wave PAW DFT, with no zero-point terms. Learned potentials proposed the structures, r²SCAN+rVV10 converged them, and any other method is a single point on those. RPBE has no dispersion term, so can put a state that dispersion binds, as it does a large adsorbed molecule, far too high. This sort of step hasn't been checked against measurements on surfaces."], "members": [{"member": "Co(0001) with an adatom", "note": "[Co's share of the crystal] + 2 HCl + 2 NH₃ → CoCl₂(NH₃)₂ + H₂. In r²SCAN+rVV10 another spin of CoCl₂(NH₃)₂ lies within 0.3 eV, which the other methods didn't calculate and may prefer. It doesn't depend on the face.", "r²SCAN+rVV10": -1.44, "rev-vdW-DF2": -0.55, "RPBE": -0.7}, {"member": "Cu(111) with an adatom", "note": "[Cu's share of the crystal] + 2 HCl + 2 NH₃ → CuCl₂(NH₃)₂ + H₂. It doesn't depend on the face.", "r²SCAN+rVV10": -0.89, "rev-vdW-DF2": -0.63, "RPBE": -0.5}, {"member": "Fe(110) with an adatom", "note": "[Fe's share of the crystal] + 2 HCl + 2 NH₃ → FeCl₂(NH₃)₂ + H₂. It doesn't depend on the face.", "r²SCAN+rVV10": -1.59, "rev-vdW-DF2": -0.91, "RPBE": -1.0}, {"member": "Ni(111) with an adatom", "note": "[Ni's share of the crystal] + 2 HCl + 2 NH₃ → NiCl₂(NH₃)₂ + H₂. In r²SCAN+rVV10 another spin of NiCl₂(NH₃)₂ lies within 0.3 eV, which the other methods didn't calculate and may prefer. It doesn't depend on the face.", "r²SCAN+rVV10": -1.39, "rev-vdW-DF2": -1.18, "RPBE": -0.92}, {"member": "Pt(111) with an adatom", "note": "[Pt's share of the crystal] + 2 HCl + 2 NH₃ → PtCl₂(NH₃)₂ + H₂. It doesn't depend on the face. Its own record lists a doubt.", "r²SCAN+rVV10": -0.77, "rev-vdW-DF2": -0.72, "RPBE": -0.69}], "agreement": {"margin": 0.03, "rev-vdW-DF2 against r²SCAN+rVV10": {"on_each_member's_sign": {"agree": 5, "disagree": 0}, "on_each_pair's_order": {"agree": 5, "disagree": 5}, "mean_difference": 0.418, "mean_absolute_difference_as_percent_of_the_mean_size": 34.4, "mean_absolute_difference_in_changes_between_members_as_percent_of_their_mean_size": 98.2}, "RPBE against r²SCAN+rVV10": {"on_each_member's_sign": {"agree": 5, "disagree": 0}, "on_each_pair's_order": {"agree": 7, "disagree": 2, "too_close_to_tell": 1}, "mean_difference": 0.454, "mean_absolute_difference_as_percent_of_the_mean_size": 37.3, "mean_absolute_difference_in_changes_between_members_as_percent_of_their_mean_size": 69.4}}}]}